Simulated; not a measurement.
{"formula": "K3H2At3", "space_group": "P-1", "property": "Bader charges", "method": {"name": "r²SCAN+rVV10, with Bader's analysis of the density", "program": "our DFT code", "known_error": "In our tests on over 100 crystals, our DFT code's and VASP's mean charges of an element differed by 0.01 e in the median, and by about 0.3 e at most, in perchlorates, where our DFT code's match a calculation with all the electrons."}, "notes": ["A Bader charge is not an oxidation state: in a salt it's usually smaller, and in an alloy it also counts how the atoms share the space.", "Our own script averages the atoms' charges, and gives any maximum of the density on a bond between two like atoms of a non-metal or metalloid to those atoms.", "The values leave out spin–orbit coupling.", "The remaining notes are on the crystal's structure and ground state.", "The crystal's structure is within 0.1 Å of space group C2/m.", "Nearly all the compounds of At from which the hull is built are copies of like elements' compounds, so a missing competing phase is likelier than usual.", "Spin–orbit coupling, left out unless a result names it, is strong in At. In our r²SCAN tests it raised four astatides' formation energies by 0.2 eV per At atom, lowered KAtF₄'s by as much, and narrowed the astatides' gaps by up to 0.9 eV.", "The gap in r²SCAN+rVV10 is typically 20 to 30% too narrow, by our tests.", "With spin–orbit coupling a gap in r²SCAN+rVV10 is usually too narrow, so it needn't be nearer the real one than the gap without."], "values": {"mean_charges_e": {"K": 0.82, "H": -0.02, "At": -0.81}, "mean_basin_volumes_Å3": {"K": 23.4, "H": 9.4, "At": 69.2}}, "structure": {"cell": {"a": 5.056, "b": 5.06, "c": 12.381, "alpha": 82.04, "beta": 82.53, "gamma": 89.51}, "sites": [["K", "1a", 0, 0, 0], ["K", "2i", 0.4045, 0.3981, 0.2919], ["H", "2i", 0.4497, 0.4509, 0.5164], ["At", "1e", 0.5, 0.5, 0], ["At", "2i", 0.0918, 0.0983, 0.7016]], "relaxed_in": "r²SCAN+rVV10", "starting_structure": "a guess, made by putting other elements into another crystal's structure, with its cell estimated from like compounds, by learned potentials and a fit to DFT's volumes"}, "ground_state": {"method": "r²SCAN+rVV10", "program": "our DFT code", "energy_above_hull_meV_per_atom": 36, "magnetic_order": "none"}, "notes_on_the_results": {"notes": ["The basins leave out 5% of the cell, where the density is under 0.001 electrons per bohr³."]}, "run_times": {"this_property": ["Our DFT code, r²SCAN+rVV10 single point with Bader charges (8 atoms, 144 k-points): 22 s on 16 vCPUs (Intel Xeon)."]}}